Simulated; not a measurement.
{"formula": "BaSr2Po3", "space_group": "P-3m1", "property": "band gap", "method": {"name": "HSE06, without phonons or spin–orbit coupling, but for the values that name the coupling", "program": "dft", "known_error": "We have no test against measurement on compounds of Po or At, and in our tests on 56 of Tl, Pb or Bi, HSE06 without spin–orbit coupling missed the measured gap by 0.5 eV on average, and was usually too wide."}, "notes": ["The change that spin–orbit coupling makes to the gap is from HSE06 made self-consistent with it.", "In our tests on 16 gaps under 4 eV, HSE06 with the coupling was 0.2 eV narrower than measured on average, and it can be 1 eV narrower in an ionic crystal.", "The remaining notes are on the crystal's structure and ground state.", "Nearly all the compounds of Po from which the hull is built are copies of like elements' compounds, so a missing competing phase is likelier than usual."], "structure": {"cell": {"a": 4.895, "c": 11.999}, "sites": [["Ba", "1a", 0, 0, 0], ["Sr", "2d", "1/3", "2/3", 0.3386], ["Po", "1b", 0, 0, 0.5], ["Po", "2d", "1/3", "2/3", 0.8222]], "relaxed_in": "r²SCAN+rVV10", "starting_structure": "a guess, made by putting other elements into another crystal's structure, with its cell estimated from like compounds, by learned potentials and a fit to DFT's volumes"}, "values": {"band_gap_eV": 2.1, "gap_type": "indirect", "valence_top_at": "Γ", "conduction_bottom_at": "M", "least_direct_gap_eV": 2.45, "least_direct_gap_at": "Γ", "band_gap_with_spin_orbit_eV": 1.28, "least_direct_gap_with_spin_orbit_eV": 1.64}, "ground_state": {"method": "r²SCAN+rVV10", "program": "dft", "energy_above_hull_meV_per_atom": 5, "band_gap_eV": 1.79, "band_gap_with_spin_orbit_eV": 1.05, "magnetic_order": "none"}, "run_times": {"this_property": ["HSE06 single point with band energies (6 atoms, 50 k-points, bands at 3 k-points): 41 s on 16 vCPUs (Intel Xeon).", "HSE06 single point (6 atoms, 36 k-points): 7 s on 16 vCPUs (AMD EPYC).", "HSE06+SOC single point (6 atoms, 36 k-points): 3.8 min on 16 vCPUs (Intel Xeon).", "Together these used 74 vCPU-minutes."]}}